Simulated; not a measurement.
{"formula": "Y4PdS2", "space_group": "Cmcm", "property": "plasma frequency and Fermi velocity", "method": {"name": "r²SCAN", "program": "The DFT code and BoltzTraP2 26.3.1", "known_error": "In our tests on 28 metals, its plasma frequencies missed the measured ones by 13% in the median and were mostly too high, most of all in the magnets Fe and FeSn, at 1.7 and 2.6 times the measured."}, "notes": ["BoltzTraP2 interpolated the bands from 332 irreducible k-points. The sums over the Fermi surface are at 300 K, without spin–orbit coupling. The plasma frequency is Drude's, unscreened. All electrons are taken to have one mean free path λ, which isn't calculated. Correlations that make electrons heavier are left out.", "These are the figures of the magnetic order that is given, and can change much with that order."], "caution": "The crystal's structure or ground state is in some doubt; see the notes after the results.", "structure": {"cell": {"a": 3.829, "b": 12.771, "c": 13.684}, "sites": [["Y", "4a", 0, 0, 0], ["Y", "4c", 0, 0.4457, 0.25], ["Y", "8f", 0, 0.2806, 0.6234], ["Pd", "4c", 0, 0.1095, 0.25], ["S", "8f", 0, 0.3616, 0.0614]], "relaxed_in": "r²SCAN", "starting_structure": "a guess, made by putting other elements into another crystal's structure, and relaxing or resizing it with learned potentials"}, "values": {"plasma_frequency_eV": 2.5, "rms_fermi_velocity_1e5_m_per_s": 3.43, "resistivity_times_mean_free_path_1e-16_ohm_m2": 28.7, "lowest_plasma_frequency_eV": 1.52, "highest_plasma_frequency_eV": 3.45, "resistivity_times_mean_free_path_along_best_axis_1e-16_ohm_m2": 15.9, "resistivity_times_mean_free_path_along_worst_axis_1e-16_ohm_m2": 61.2, "spin_polarisation_of_current_percent": -16}, "ground_state": {"method": "r²SCAN", "program": "dft", "energy_above_hull_meV_per_atom": 8, "magnetic_order": "ferromagnetic", "kind_of_order_is_decided_in_this_method": false}, "notes_on_the_results": {"notes": ["The plasma frequency is 3.45 eV along a, 2.12 along b and 1.52 along c, with a root mean square of 2.50.", "The resistivity times λ is 15.9 × 10⁻¹⁶ Ω m² along a, 39.2 along b and 61.2 along c, with a harmonic mean of 28.7.", "The mean plasma frequency is 1.62 eV for the majority spin and 1.90 eV for the minority spin, which add in squares. In these sums the two spins have 0.22 and 0.27 states per eV and atom, with root-mean-square velocities of 3.30 and 3.53 × 10⁵ m/s. With one relaxation time, the current's spin polarisation is 16%, in favour of the minority spin.", "The remaining notes are on the crystal's structure and ground state.", "The magnetic order is undecided, since the lowest states are too close to rank with confidence. DFT often gives a metal weak moments that the real one lacks, so this one's may not be real."]}, "run_times": {"this_property": ["r²SCAN single point with band energies, 5 runs (14 atoms, 324 k-points, spin-polarised): from 48 s (bands at 54 k-points) to 88 s (bands at 320 k-points) on 16 vCPUs (AMD EPYC), summing to 5.9 min.", "BoltzTraP2, band interpolation and Boltzmann transport, 3 runs (14 atoms): from 3 s (14 bands, 54 irreducible k-points) to 4 s (16 bands, 332 irreducible k-points) on 4 vCPUs (AMD EPYC), summing to 11 s.", "Together these used 95 vCPU-minutes."]}}